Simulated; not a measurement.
{"formula": "La3TiAl8", "space_group": "R3m", "property": "orbital make-up of the electronic states", "method": {"name": "r²SCAN, with Löwdin's projections of the states", "program": "our DFT code", "known_error": "In our tests on 61 crystals, our DFT code and VASP agreed within 0.05 eV on a centre and 1 point on a share nine times in ten, but another choice of orbitals often changes a share by 10 to 60% of itself, and typically moves a centre by 0.1 eV, or by 0.3 for an early metal's d and 0.7 for a metal's p."}, "notes": ["Our DFT code projects the states on free atoms' orbitals, made orthogonal by Löwdin's method, and our own script averages over energy, so counts and shares are approximate.", "A shell's centre is the mean energy of the middle 80% of its filled states, over all its element's atoms, and its marks are the means around their 10% and 90% points. Its count includes its share of the bonds, so a formally empty shell has one too.", "Energies are from the Fermi level, and states are counted down to −12 eV, or −17 for La 5d, Ti 3d and Al 3p. A shell may have gaps between its marks, so its centre is a mean and needn't be a level. Weight in a distant band can pull a mark far out, and the centre too.", "Densities of states are of both spins, and are converged to about 5%, except beside narrow peaks and in dips. Those at the Fermi level are averaged over about 0.1 eV, so beside a steep edge they take in its tail.", "The rest of the states lies in shells that aren't named, such as most elements' outer s, or in no orbital, as between the atoms. Most metals' empty p shells aren't projected on, so their neighbours' counts and shares take in part of that weight.", "The d shell of La is wide enough to take in part of the neighbours' states, so its weight in the filled states and at the Fermi level can be too high.", "The f shell of La is empty in the free atom, so its count is mixed in from other states, and its weight in the filled states and at the Fermi level depends much on the projection.", "The remaining notes are on the crystal's structure and ground state.", "r²SCAN can give a metal moments that are too large, or that the real one lacks, and can choose the wrong order."], "structure": {"cell": {"a": 5.611, "c": 27.785}, "sites": [["La", "3a", 0, 0, 0], ["La", "3a", 0, 0, 0.1263], ["La", "3a", 0, 0, 0.5034], ["Ti", "3a", 0, 0, 0.6243], ["Al", "3a", 0, 0, 0.3135], ["Al", "3a", 0, 0, 0.8145], ["Al", "9b", 0.1661, 0.8339, 0.8999], ["Al", "9b", 0.1676, 0.8324, 0.3946]], "relaxed_in": "r²SCAN", "starting_structure": "a guess, made by putting other elements into a known structure and scaling its cell"}, "values": {"filled_shells": {"La 5d": {"electrons_per_atom": 2.5, "centre_eV": -2.16, "lower_mark_eV": -5.6, "upper_mark_eV": -0.4}, "La 4f": {"electrons_per_atom": 0.2, "centre_eV": -1.41, "lower_mark_eV": -3.9, "upper_mark_eV": -0.2}, "Ti 3d": {"electrons_per_atom": 2.8, "centre_eV": -1.09, "lower_mark_eV": -3.0, "upper_mark_eV": -0.2}, "Al 3p": {"electrons_per_atom": 2.1, "centre_eV": -3.08, "lower_mark_eV": -7.2, "upper_mark_eV": -0.7}}, "states_at_the_fermi_level_per_eV_per_atom": 0.49, "mean_states_per_eV_per_atom_in_ranges_from_the_fermi_level": {"−1.5 to 0 eV": 0.55, "−0.3 to 0 eV": 0.51, "0 to 0.3 eV": 0.45, "0 to 1.5 eV": 0.67}, "shares_at_the_fermi_level_percent": {"Al 3p": 37, "La 5d": 33, "Ti 3d": 16, "La 4f": 4, "the rest": 10}, "states_at_the_fermi_level_per_eV_per_atom_of_its_element": {"La 5d": 0.65, "La 4f": 0.084, "Ti 3d": 0.93, "Al 3p": 0.27}}, "ground_state": {"method": "r²SCAN", "program": "our DFT code", "energy_above_hull_meV_per_atom": 102, "magnetic_order": "ferromagnetic"}, "notes_on_the_results": {"notes": ["Within 1.5 eV of the Fermi level the density of states, per eV and atom and averaged over about 0.1 eV, is highest (0.94) at the upper end of that range. Within 1.5 eV of the Fermi level it is lowest (0.40) at +0.25 eV."]}, "run_times": {"this_property": ["Our DFT code, r²SCAN single point with density of states (12 atoms, 8×8×8 k-mesh, 14×14×14 k-mesh for the density of states, spin-polarised): 1.7 min on 16 vCPUs (AMD EPYC)."]}}